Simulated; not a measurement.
{"formula": "LiGdSi2", "space_group": "Pnma", "property": "Bader charges", "method": {"name": "r²SCAN, with Bader's analysis of the density", "program": "our DFT code", "known_error": "In our tests on over 100 crystals, our DFT code's and VASP's mean charges of an element differed by 0.01 e in the median, and by about 0.3 e at most, in perchlorates, where our DFT code's match a calculation with all the electrons."}, "notes": ["Sites are numbered by element in the order of the structure's list, and are given only where an element's atoms differ by 0.05 e or more.", "A Bader charge is not an oxidation state: in a salt it's usually smaller, and in an alloy it also counts how the atoms share the space.", "Our own script averages the atoms' charges, and gives any maximum of the density on a bond between two like atoms of a non-metal or metalloid to those atoms.", "Electrons between the atoms, as in an electride, count as an atom's unless the density has a maximum there.", "The remaining notes are on the crystal's structure and ground state.", "r²SCAN can choose the wrong magnetic order in a metal."], "caution": "The crystal's structure or ground state is in some doubt; see the notes after the results.", "values": {"mean_charges_e": {"Li": 0.84, "Gd": 1.47, "Si": -1.16}, "charges_of_unlike_sites_e": {"Si1": -1.24, "Si2": -1.08}, "mean_basin_volumes_Å3": {"Li": 3.5, "Gd": 18.9, "Si": 26.5}}, "structure": {"cell": {"a": 7.708, "b": 3.794, "c": 10.316}, "sites": [["Li", "4c", 0.0086, 0.25, 0.1079], ["Gd", "4c", 0.3626, 0.25, 0.8639], ["Si", "4c", 0.2658, 0.25, 0.5687], ["Si", "4c", 0.3417, 0.25, 0.179]], "relaxed_in": "r²SCAN", "starting_structure": "a guess, made by putting other elements into another crystal's structure, and relaxing or resizing it with learned potentials"}, "ground_state": {"method": "r²SCAN", "program": "our DFT code", "energy_above_hull_meV_per_atom": 0, "magnetic_order": "ferromagnetic", "kind_of_order_is_decided_in_this_method": false}, "notes_on_the_results": {"notes": ["The remaining notes are on the crystal's structure and ground state.", "The magnetic order is undecided, since the lowest states are too close to rank with confidence."]}, "run_times": {"this_property": ["Our DFT code, r²SCAN single point with Bader charges (16 atoms, 336 k-points, spin-polarised): 54 s on 16 vCPUs (Intel Xeon)."]}}